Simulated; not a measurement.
{"formula": "Y8Bi3Sb3", "space_group": "C2", "property": "orbital make-up of the electronic states", "method": {"name": "r²SCAN+rVV10, with Löwdin's projections of the states", "program": "our DFT code", "known_error": "In our tests on 61 crystals, our DFT code and VASP agreed within 0.05 eV on a centre and 1 point on a share nine times in ten, but another choice of orbitals often changes a share by 10 to 60% of itself, and typically moves a centre by 0.1 eV, or by 0.3 for an early metal's d and 0.7 for a metal's p."}, "notes": ["Our DFT code projects the states on free atoms' orbitals, made orthogonal by Löwdin's method, and our own script averages over energy, so counts and shares are approximate.", "A shell's centre is the mean energy of the middle 80% of its filled states, over all its element's atoms, and its marks are the means around their 10% and 90% points. Its count includes its share of the bonds, so a formally empty shell has one too.", "Energies are from the Fermi level, and states are counted down to −17 eV. A shell may have gaps between its marks, so its centre is a mean and needn't be a level. Weight in a distant band can pull a mark far out, and the centre too.", "Densities of states are of both spins, and are converged to about 5%, except beside narrow peaks and in dips. Those at the Fermi level are averaged over about 0.1 eV, so beside a steep edge they take in its tail.", "The rest of the states lies in shells that aren't named, such as most elements' outer s, or in no orbital, as between the atoms. Most metals' empty p shells aren't projected on, so their neighbours' counts and shares take in part of that weight.", "The d shell of Y is wide enough to take in part of the neighbours' states, so its weight in the filled states and at the Fermi level can be too high.", "These states are calculated without spin–orbit coupling, which would split Bi 6p and Sb 5p.", "The remaining notes are on the crystal's structure and ground state.", "r²SCAN+rVV10 can give a metal moments that are too large, or that the real one lacks, and can choose the wrong order."], "structure": {"cell": {"a": 13.116, "b": 9.271, "c": 9.261, "beta": 134.89}, "sites": [["Y", "4c", 0.0754, 0, 0.3988], ["Y", "4c", 0.0762, 0.3556, 0.2574], ["Y", "4c", 0.1727, 0.6014, 0.7425], ["Y", "4c", 0.1774, 0.7493, 0.1068], ["Bi", "2a", 0, 0.0539, 0], ["Bi", "4c", 0.2493, 0.4252, 0.1231], ["Sb", "2b", 0, 0.2996, 0.5], ["Sb", "4c", 0.124, 0.6779, 0.3734]], "relaxed_in": "r²SCAN+rVV10", "starting_structure": "a guess, made by putting other elements into another crystal's structure, and relaxing or resizing it with learned potentials"}, "values": {"filled_shells": {"Y 4d": {"electrons_per_atom": 2.1, "centre_eV": -2.39, "lower_mark_eV": null, "upper_mark_eV": -0.4}, "Bi 6s": {"electrons_per_atom": 1.6, "centre_eV": -11.54, "lower_mark_eV": -11.8, "upper_mark_eV": -10.7}, "Bi 6p": {"electrons_per_atom": 3.8, "centre_eV": -3.05, "lower_mark_eV": -4.5, "upper_mark_eV": -1.9}, "Sb 5s": {"electrons_per_atom": 1.5, "centre_eV": -9.98, "lower_mark_eV": -10.2, "upper_mark_eV": -9.0}, "Sb 5p": {"electrons_per_atom": 3.8, "centre_eV": -3.2, "lower_mark_eV": -4.6, "upper_mark_eV": -2.0}}, "states_at_the_fermi_level_per_eV_per_atom": 0.47, "mean_states_per_eV_per_atom_in_ranges_from_the_fermi_level": {"−1.5 to 0 eV": 0.3, "−0.3 to 0 eV": 0.4, "0 to 0.3 eV": 0.71, "0 to 1.5 eV": 0.73}, "shares_at_the_fermi_level_percent": {"Y 4d": 86, "Bi 6p": 3, "Sb 5p": 3, "the rest": 8}, "states_at_the_fermi_level_per_eV_per_atom_of_its_element": {"Y 4d": 0.71, "Bi 6s": 0.006, "Bi 6p": 0.063, "Sb 5s": 0.006, "Sb 5p": 0.058}}, "ground_state": {"method": "r²SCAN+rVV10", "program": "our DFT code", "energy_above_hull_meV_per_atom": 46, "magnetic_order": "ferromagnetic"}, "notes_on_the_results": {"notes": ["Part of Y 4d lies far down, among the s bands, which pull its lower mark down to −7.1 eV, so that isn't given as a value.", "Within 1.5 eV of the Fermi level the density of states, per eV and atom and averaged over about 0.1 eV, is highest (1.03) at +0.45 eV. It stays above half of that from +0.03 to +0.88 eV. Within 1.5 eV of the Fermi level it is lowest (0.022) at −1.05 eV."]}, "run_times": {"this_property": ["Our DFT code, r²SCAN+rVV10 single point with density of states (14 atoms, 6×6×6 k-mesh, 10×10×10 k-mesh for the density of states, spin-polarised): 11 min on 16 vCPUs (Intel Xeon)."]}}